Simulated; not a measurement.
{"title": "Ordered monolayers of R–SiMe₂(NMe₂) (R = octyl) on hydroxylated rutile SnO₂(110), with 4.7 terminal OH and 4.7 bridging OH per nm²", "method": "Plane-wave PAW DFT in VASP 6.6.1, at 0 K with no vibrations. rev-vdW-DF2 relaxed the structures, and r²SCAN+rVV10, optB88-vdW and BEEF-vdW are single points on those. The three vdW-DFs use VASP's recommended PAW datasets at 500 eV, and r²SCAN+rVV10 harder ones at 600 eV. The single points have real-space projectors, a dipole correction and on a metal a finer mesh of k-points than the relaxations. Smearing is Gaussian, of 0.15 eV on a metal and otherwise 0.03, and energies are extrapolated to none. At each density, rigid molecules with extended chains were packed from random starts, the learned potential PET-MAD-S with D3 relaxed and varied the best of those, and DFT relaxed the lowest few. The free molecule is the lowest of up to four conformers, with its chain extended.", "known_errors": "This kind of calculation missed our marks against measured monolayers, each of which was compared at its measured density, or else at the one with the lowest energy per molecule. For 33 layers the change of work function was off by 0.5 to 0.6 eV (69 to 87%, by the functional), mostly too negative, which is about as poor as guessing one value. Only 8 of those were measured from a clean face, and there rev-vdW-DF2 was off by 0.4 eV (56%). The tilts of 22 were off by 23° (109%), mostly too large. The thicknesses of 13 were off by 18%, and the densities of 18 by 19%, both mostly too small. The energies are unchecked. A second, harder search of 55 random layers found a packing over 0.1 eV lower for 3 of them, by up to 0.3 eV (16%). It moved their changes of work function, which depend strongly on the packing, by about 0.14 eV (12%) on average, and by up to 1.6 eV. Finer k-points moved 16 layers' energies by at most 0.02 eV (0.3% on average). The layer is a perfect crystal with at most three molecules in its cell, on a flat face. So small a cell can space the heads unevenly, which overstates a layer's crowding. A real layer has disordered chains, domains and pinholes, and may rebuild the face, as thiolates do on Cu, Ag and Au by binding adatoms. The search started from the stated form of the head, with acidic protons free to move, so another form may be lower. No barrier to forming the layer, or to its falling apart, was calculated. The energies leave out the entropy that a gas loses on binding, and any solvent, so they don't by themselves say which density forms. ", "face": {"name": "hydroxylated rutile SnO₂(110), with 4.7 terminal OH and 4.7 bridging OH per nm²", "made": "The slab was cut from the bulk crystal, with 4 trilayers, of which the lowest 2 are held. Water was split on it, at places that were sought with the learned potential PET-MAD and ranked in r²SCAN+rVV10. Its back has the same ending, which is held too. It keeps the lattice constants of r²SCAN+rVV10, and was relaxed again in each layer's own cell.", "caveat": "Binding on this face changes with the number of layers. On the bare slab, split water is bound about 0.1 eV (6%) more weakly than with five or six."}, "molecule": {"formula": "C₁₂H₂₉NSi", "smiles": "CN(C)[Si](C)(C)CCCCCCCC", "R": "octyl"}, "equation": "O–H* + R–SiMe₂(NMe₂) → O–SiMe₂R* + HNMe₂", "notation": "* marks what is on the face, and a negative energy is downhill from the clean face and the gas. A tilt is from the face's normal, and the thickness runs from the clean face's highest atom to each molecule's highest, both other than H, and is averaged over the cell's molecules. The change of work function is that of the vacuum level over the face, against that under the slab. It leaves out band bending.", "layers": [{"molecules_per_nm²": 3.11, "area_per_molecule_Å²": 32.2, "molecules_in_the_cell": 2, "k_points": "2×3", "energy_of_the_equation_per_molecule_eV": {"rev-vdW-DF2": -0.66, "r²SCAN+rVV10": -0.79, "optB88-vdW": -1.0, "BEEF-vdW": -0.38}, "energy_per_area_in_rev-vdW-DF2_eV_per_nm²": -2.0, "change_of_work_function_eV": {"rev-vdW-DF2": -0.39, "r²SCAN+rVV10": -0.36, "optB88-vdW": -0.39, "BEEF-vdW": -0.38}, "tilt_of_each_tail_degrees": [11, 15], "thickness_Å": 10.8, "gauche_bonds_within_the_cell's_tails": 0, "each_molecule's_bonds_to_the_face_Å": ["Si–O 1.75", "Si–O 1.70"], "packings_relaxed_with_the_potential": 80, "DFT's_other_packings_above_it_eV_per_molecule": [0.0, 0.17]}, {"molecules_per_nm²": 2.33, "area_per_molecule_Å²": 42.9, "molecules_in_the_cell": 1, "k_points": "3×3", "energy_of_the_equation_per_molecule_eV": {"rev-vdW-DF2": -1.14, "r²SCAN+rVV10": -1.21, "optB88-vdW": -1.51, "BEEF-vdW": -1.01}, "energy_per_area_in_rev-vdW-DF2_eV_per_nm²": -2.7, "change_of_work_function_eV": {"rev-vdW-DF2": -0.25, "r²SCAN+rVV10": -0.22, "optB88-vdW": -0.25, "BEEF-vdW": -0.24}, "tilt_of_each_tail_degrees": [61], "thickness_Å": 7.1, "gauche_bonds_within_the_cell's_tails": 0, "each_molecule's_bonds_to_the_face_Å": ["Si–O 1.69"], "packings_relaxed_with_the_potential": 80, "DFT's_other_packings_above_it_eV_per_molecule": [0.03, 0.06]}], "between_the_densities": {"molecules_per_nm²_with_the_lowest_energy_per_molecule": {"rev-vdW-DF2": 2.33, "r²SCAN+rVV10": 2.33, "optB88-vdW": 2.33, "BEEF-vdW": 2.33}, "one_density_is_within_0.05_eV_of_the_lowest_in_every_method": true, "energy_of_each_added_molecule_eV": {"from 2.33 to 3.11 per nm²": {"rev-vdW-DF2": 0.8, "r²SCAN+rVV10": 0.5, "optB88-vdW": 0.5, "BEEF-vdW": 1.5}}, "note": "An added molecule's energy is a small difference between two layers, which magnifies their errors several times."}, "structure_of_one_layer": {"molecules_per_nm²": 2.33, "cell_Å": [[5.242, 3.666, 0.0], [-3.845, 5.499, 0.0], [0.0, 0.0, 48.0]], "atoms_Å": ["O -0.92 6.79 1.44 held", "H -0.40 7.47 1.00 held", "O 3.25 6.51 2.10 held", "H 2.72 7.25 1.69 held", "O 3.20 3.79 3.24 held", "Sn -0.59 3.63 3.46 held", "Sn -1.19 7.28 3.39 held", "O -1.75 5.30 3.63 held", "O 0.80 4.44 4.74 held", "O 2.57 1.90 5.45 held", "Sn 0.71 4.57 6.80 held", "O -1.35 4.72 6.71 held", "O 2.76 4.42 6.85 held", "Sn -2.53 6.41 6.74 held", "O -3.81 5.45 8.05 held", "O -1.98 2.82 8.87", "Sn 2.00 5.51 10.21", "O 3.18 3.83 10.06", "O 0.82 7.20 10.25", "Sn -0.01 0.02 10.13", "O -1.86 2.67 11.52", "O -0.11 0.18 12.21", "O -1.39 4.81 13.36", "Sn -1.98 2.83 13.59", "Sn 3.90 2.81 13.50", "O 0.10 2.65 13.82", "O -3.79 5.41 14.89", "H -3.24 4.61 15.28", "O -2.41 3.31 15.53", "H 2.15 6.32 15.83", "O 1.70 8.63 1.44 held", "H -3.02 5.64 1.00 held", "O 0.63 4.68 2.10 held", "H 0.10 5.42 1.69 held", "O 0.58 1.95 3.24 held", "Sn 2.03 5.46 3.46 held", "Sn 1.43 9.11 3.39 held", "O 0.87 7.13 3.63 held", "O 3.42 6.27 4.74 held", "O -0.05 0.07 5.45 held", "Sn -1.91 2.74 6.80 held", "O 1.27 6.56 6.71 held", "O 0.14 2.59 6.85 held", "Sn 0.09 8.24 6.74 held", "O -1.19 7.28 8.05 held", "O 0.65 4.66 8.87", "Sn -0.62 3.68 10.19", "O 0.55 2.00 10.04", "O -1.80 5.37 10.25", "Sn 2.60 1.86 10.13", "O 0.76 4.49 11.52", "O 2.48 2.02 12.22", "O 1.20 6.62 13.25", "Sn 0.66 4.65 13.62", "Sn 1.27 0.98 13.53", "O 2.73 4.48 13.79", "O -1.14 7.25 14.90", "H -0.58 6.49 15.31", "O 0.46 5.21 15.59", "Si 0.39 4.55 17.15", "C 1.93 5.13 18.06", "C 0.37 2.69 17.18", "C -1.13 5.31 17.94", "C -1.68 4.65 19.22", "C -3.12 5.09 19.48", "C -3.87 4.38 20.62", "C -5.33 4.86 20.65", "C -6.21 4.23 21.73", "C -7.65 4.77 21.68", "C -8.58 4.14 22.71", "H 2.86 4.69 17.65", "H 2.03 6.22 18.05", "H 1.86 4.82 19.12", "H -0.48 2.26 16.63", "H 1.30 2.28 16.76", "H 0.31 2.35 18.23", "H -1.93 5.27 17.17", "H -0.95 6.39 18.12", "H -1.64 3.55 19.13", "H -1.04 4.91 20.09", "H -3.70 4.94 18.55", "H -3.14 6.18 19.67", "H -3.84 3.29 20.47", "H -3.38 4.58 21.59", "H -5.34 5.96 20.77", "H -5.78 4.66 19.66", "H -6.23 3.13 21.61", "H -5.78 4.43 22.73", "H -7.63 5.87 21.81", "H -8.05 4.60 20.66", "H -9.60 4.54 22.62", "H -8.63 3.05 22.58", "H -8.23 4.34 23.73"]}, "run_times": ["rev-vdW-DF2 relaxation of a molecule in VASP, with the learned potential PET-MAD-S choosing the steps, 4 runs (43 atoms): 405 to 724 s each on 32 vCPUs (AMD EPYC).", "single points of a molecule in VASP, in rev-vdW-DF2, optB88-vdW, BEEF-vdW (43 atoms): 552 s on 32 vCPUs (AMD EPYC).", "single points of a molecule in VASP, in r²SCAN+rVV10 (43 atoms): 571 s on 32 vCPUs (AMD EPYC).", "rev-vdW-DF2 relaxation of a molecule in VASP, with the learned potential PET-MAD-S choosing the steps (10 atoms): 458 s on 8 vCPUs (AMD EPYC).", "single points of a molecule in VASP, in rev-vdW-DF2, optB88-vdW, BEEF-vdW (10 atoms): 708 s on 8 vCPUs (AMD EPYC).", "single points of a molecule in VASP, in r²SCAN+rVV10 (10 atoms): 599 s on 8 vCPUs (AMD EPYC).", "search over packings with the learned potential PET-MAD-S and D3 (156 atoms): 1,247 s on 32 vCPUs (AMD EPYC).", "rev-vdW-DF2 relaxation in VASP, with the learned potential PET-MAD-S choosing the steps, 12 runs (60 to 156 atoms): 473 to 1,985 s each on 32 vCPUs (AMD EPYC, Intel Xeon).", "single points in VASP, in rev-vdW-DF2, optB88-vdW, BEEF-vdW, 4 runs (60 to 156 atoms): 983 to 2,138 s each on 32 vCPUs (AMD EPYC).", "single points in VASP, in r²SCAN+rVV10, 4 runs (60 to 156 atoms): 1,681 to 4,987 s each on 32 vCPUs (AMD EPYC, Intel Xeon).", "single points in VASP, in rev-vdW-DF2, with spin, 2 runs (93 to 156 atoms): 718 to 1,692 s each on 32 vCPUs (Intel Xeon).", "search over packings with the learned potential PET-MAD-S and D3 (93 atoms): 608 s on 16 vCPUs (AMD EPYC)."]}